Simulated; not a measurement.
{"formula": "SrNb4O11", "space_group": "P6_322", "property": "Bader charges", "method": {"name": "r²SCAN, with Bader's analysis of the density", "program": "our DFT code", "known_error": "In our tests on over 100 crystals, our DFT code's and VASP's mean charges of an element differed by 0.01 e in the median, and by about 0.3 e at most, in perchlorates, where our DFT code's match a calculation with all the electrons."}, "notes": ["Sites are numbered by element in the order of the structure's list, and are given only where an element's atoms differ by 0.05 e or more.", "A Bader charge is not an oxidation state: in a salt it's usually smaller, and in an alloy it also counts how the atoms share the space.", "Our own script averages the atoms' charges, and gives any maximum of the density on a bond between two like atoms of a non-metal or metalloid to those atoms.", "The remaining notes are on the crystal's structure and ground state.", "In a wide-gap oxide of Ti, V, Nb, Ta, Mo or W, the gap in r²SCAN is typically 0 to 15% below the measured edge of absorption, by our tests."], "structure": {"cell": {"a": 6.28, "c": 12.35}, "sites": [["Sr", "2c", "1/3", "2/3", 0.25], ["Nb", "2d", "1/3", "2/3", 0.75], ["Nb", "6g", 0.6446, 0, 0], ["O", "4f", "1/3", "2/3", 0.0346], ["O", "6g", 0.2425, 0, 0], ["O", "12i", 0.0626, 0.4367, 0.6538]], "relaxed_in": "r²SCAN", "starting_structure": "a guess, made by putting other elements into another crystal's structure, and relaxing or resizing it with learned potentials"}, "values": {"mean_charges_e": {"Sr": 1.67, "Nb": 2.91, "O": -1.21}, "charges_of_unlike_sites_e": {"O1": -1.26, "O2": -1.17, "O3": -1.22}, "mean_basin_volumes_Å3": {"Sr": 16.6, "Nb": 8.9, "O": 13.7}}, "ground_state": {"method": "r²SCAN", "program": "our DFT code", "energy_above_hull_meV_per_atom": 0, "magnetic_order": "none"}, "notes_on_the_results": {"notes": ["The basins leave out 4% of the cell, where the density is under 0.001 electrons per bohr³."]}, "run_times": {"this_property": ["Our DFT code, r²SCAN single point with Bader charges (32 atoms, 108 k-points): 24 s on 4 vCPUs (AMD EPYC)."]}}